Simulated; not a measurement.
{"reaction": "WOCl4 + GeH2 → WO(GeH2Cl)Cl3", "what": "Insertion in the gas: GeH2 inserts into the W–Cl bond.", "about": "One reaction of two uncharged molecules in the gas. The first is a precursor for atomic layer or chemical vapour deposition, a fragment of one or the product of its earlier exchanges, and the other a co-reactant, etchant, by-product or radical that it may meet. Such reactions run where doses overlap, and are only analogues of those on a surface. The reaction was listed by rule, so the same pair may react faster in another way, and its molecules may never have been made. Each is taken as a monomer, though some, such as BH3 and many of Al's, dimerise. Formulas show which atoms are joined, and no multiple bonds.", "method": {"program": "PySCF 2.15.1, in Gaussian basis sets with density fitting. Elements beyond Kr have scalar-relativistic core potentials, and lighter ones no relativity.", "search": "The learned potential OrbMol-v2 searched each molecule's shapes, conformers and spins. It sought the path from random guesses with the bonds half made, and by drawing the free molecules together, and followed each saddle down on both sides. Isomers of one complex are taken to interconvert freely.", "structures": "The lowest few forms of each molecule and the lowest path's saddles were relaxed in ωB97X-D3(BJ), in def2-TZVP with def2-SVP on C and H. So were that path's intermediates, and the reactants' complex and the deepest one where the potential binds them by over 34 kJ/mol, in one whole spin. That functional also gave the harmonic vibrations (by finite differences), the dipoles, the Mayer bond orders and the Hirshfeld charges, whose free atoms are spherical, spin-restricted Hartree–Fock ones.", "energies": "Single points on those structures in def2-TZVPD, with no counterpoise correction. ωB97M-V is the main method, and each molecule has the spin that is lowest in it. Open shells are unrestricted, and so is a singlet saddle, pair's complex or molecule with a partly filled d shell, where ωB97X-D3(BJ) finds that lower. Those states were tested for stability only in that functional, from which the others start. The d⁰ molecules of Cr, Ru and Os were tested too, unless a doubt says otherwise, but are taken as open shells only where all four functionals prefer that by 8 kJ/mol or more, since exact exchange favours it. Other singlet molecules are restricted and untested. r²SCAN has no exact exchange, and usually puts barriers too low. Spin–orbit coupling is left out, but for the levels of free O, OH and halogen atoms, which are from separate first-order PBE0 runs in our DFT code.", "CCSD(T)": "On restricted Hartree–Fock orbitals with a frozen core, in def2-TZVPP, plus MP2's change on going to def2-QZVPP. It isn't extrapolated to a complete basis. Transition metals' outer s and p shells, and the d shells of Ga to Br and In to I, are correlated in these valence bases with no counterpoise correction, which overbinds their saddles and complexes (by up to 26 kJ/mol, or 39%, in a few tests in MP2).", "thermal_terms": "Ideal gases at 1 bar, of rigid rotors with unscaled harmonic vibrations, each in one conformer. The entropy of modes under about 100 cm⁻¹ is damped by Grimme's formula. All the methods share these terms.", "rates": "Transition-state theory from the free reactants over each saddle, with Eckart's tunnelling. That is in series with their meeting, as hard spheres 5 Å across, and with the products' parting, by detailed balance with such a meeting (or for a single product, with its falling apart at kT/h). They're forward rates, in the limit of high pressure, with any complex in a steady state. An error of 10 kJ/mol changes one eightfold at 300 °C. The shared entropies' error can be tenfold too, and isn't in the spread."}, "known_errors": ["Against measurements on small molecules, ωB97M-V missed three of our five marks. Its reaction enthalpies are off by 7 kJ/mol on average (8%) in 27 cases with no transition metal, which passed, and by 20 (24%) in 14 with one, which missed. Its 16 rates of abstraction are off threefold on average, which passed. Its 12 other rates are off twentyfold, and their changes between like cases by 106%, which missed. The worst are its only two of transition metals: Ti(NMe2)4 with NH3 is ten million times too slow, for no known reason, and Fe(CO)4 with H2, which changes spin, 20,000 times too fast. Its 20 activation energies are off by 7 kJ/mol (42%), which missed. In that order CCSD(T), which lacks that Ti case, is off by 6%, 16%, elevenfold, eightfold and 21%. Four more cases have no calculated rate. Nearly all the rates are of silanes and germanes, and none is of Mo, W, Ru, Rh or Ir, nor of an exchange between centres, a silylation, an addition to an oxo or a transfer of O.", "In 47 random cases with a rate, most of them small, a separate search from other random starts gave one over ten times higher in 1 (2%), by 300,000 times, and over ten times lower in 2.", "DFT refines only the potential's lowest saddle for a stage, unless that fails. "], "molecules": {"WOCl4": {"spin": "singlet", "reacting_bonds": ["W–Cl 2.28 Å, order 1.10"], "charges_e": ["W +0.69"], "dipole_D": 0.46, "symmetry_number": 4}, "GeH2": {"spin": "singlet", "dipole_D": 0.05, "symmetry_number": 2}, "WO(GeH2Cl)Cl3": {"spin": "singlet", "reacting_bonds": ["W–Ge 2.58 Å, order 0.83", "Ge–Cl 2.18 Å, order 0.95"], "charges_e": ["W +0.56", "Ge +0.22"], "dipole_D": 1.52, "symmetry_number": 1}}, "the_parted_bond_in_the_product": "W–Cl 3.25 Å, order 0.14", "reaction_enthalpy_at_298_K_kJ_mol": {"ωB97M-V": -175.3, "PW6B95-D3(BJ)": -175.2, "PBE0-D3(BJ)": -185.6, "r²SCAN-D4": -178.8, "CCSD(T)": -180.7, "range": "10.4 kJ/mol, 6% of their mean size", "signs": "agree"}, "of_which_zero_point_kJ_mol": 14.8, "reaction_entropy_at_298_K_J_mol_K": -144.0, "ωB97M-V_reaction_free_energy_at_1_bar_kJ_mol": {"100 °C": -121.0, "200 °C": -105.9, "300 °C": -90.8, "400 °C": -75.7}, "paths": [{"whole_spin": "singlet", "tries": 64, "path": "The lowest found. A lower one may exist.", "stages": [{"no_barrier": "On the potential the free reactants can fall together into the product with no barrier. ωB97X-D3(BJ) single points at 26 places on that approach, from +1 to -225 kJ/mol over those molecules in their lowest spins, show none over 4 kJ/mol, though one between two of them wouldn't show, and that functional and basis tend to bind more than ωB97M-V does."}], "lowest_complexes_found": [{"what": "the reactants' complex", "enthalpy_over_the_free_reactants_at_298_K_kJ_mol": {"ωB97M-V": -99.7, "PW6B95-D3(BJ)": -108.9, "PBE0-D3(BJ)": -107.1, "r²SCAN-D4": -103.9, "range": "9.2 kJ/mol, 9% of their mean size", "signs": "agree"}, "entropy_at_298_K_J_mol_K": -150.8, "parting": ["W–Cl 2.66 Å, order 0.42"], "forming": ["W–Ge 3.18 Å, order 0.20", "Ge–Cl 2.32 Å, order 0.69"], "other_bonds_between_the_two": ["W–H 1.82 Å, order 0.53"], "charge_on_the_first_reactants_atoms_e": -0.04}]}], "rates": {"no_saddle": "The methods enter only by the reaction's free energy, so their agreement says nothing of the rate's error.", "°C": [100, 200, 300, 400], "log10_rate_constant_cm3_per_molecule_and_s": {"hard spheres": [-9.5, -9.5, -9.5, -9.4]}, "ωB97M-V_log10_chance_per_collision": [0.0, 0.0, 0.0, 0.0], "ωB97M-V_limited_at_300_°C_by": "the reactants' meeting, so this is only a ceiling, and the need to line up can make the real rate far lower"}, "doubts": ["A single product has to lose its energy in collisions, so at a reactor's low pressure the rate can be far lower, or the product may fall apart in another way."], "run_times": ["search over shapes, conformers and spins, with the learned potential OrbMol-v2, 3 runs (3 to 9 atoms): 9 to 33 s each on 4 vCPUs (AMD EPYC, Intel Xeon).", "ωB97X-D3(BJ) relaxations and vibrations, and single points in four functionals, in PySCF, 2 runs (6 to 9 atoms): 356 to 2,051 s each on 8 vCPUs (AMD EPYC).", "ωB97X-D3(BJ) relaxations and vibrations, and single points in four functionals, in PySCF (3 atoms): 19 s on 4 vCPUs (AMD EPYC).", "search for a reaction's path, with the learned potential OrbMol-v2 (9 atoms): 180 s on 16 vCPUs (AMD EPYC).", "ωB97X-D3(BJ) single points along a path, in PySCF (9 atoms): 571 s on 8 vCPUs (AMD EPYC).", "ωB97X-D3(BJ) relaxation of a complex, its vibrations, and single points in four functionals, in PySCF (9 atoms): 2,137 s on 8 vCPUs (Intel Xeon).", "CCSD(T) in a triple-zeta basis, and MP2 in that and a quadruple-zeta one, in PySCF (6 atoms): 892 s on 8 vCPUs (AMD EPYC).", "CCSD(T) in a triple-zeta basis, and MP2 in that and a quadruple-zeta one, in PySCF (3 atoms): 7 s on 4 vCPUs (AMD EPYC).", "CCSD(T) in a triple-zeta basis, and MP2 in that and a quadruple-zeta one, in PySCF (9 atoms): 3,231 s on 16 vCPUs (AMD EPYC)."]}